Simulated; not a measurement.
{"material": "Pnma IrSi(010) on P2₁/m ZrSe₃(001)", "family": "metals on semiconductors and insulators", "design": {"substrate": "ZrSe3", "film": "IrSi", "fit": 1}, "method": "One abrupt interface between two stoichiometric slabs in vacuum, at 0 K, with the film strained to the substrate. Each crystal was relaxed beforehand in r²SCAN+rVV10 in VASP. The learned potential PET-MAD ranked its faces and endings, and with D3 chose the arrangement, and but for a ferromagnet set the film's thinning and inner displacements and each slab's far face, which DFT holds as they are. r²SCAN+rVV10 in our DFT code (PAW, 480 eV, dipole correction) relaxed up to 6 Å on each side of the interface, and the same atoms of each slab alone, for up to three pairs of endings. The values are those of the pair with the highest work of separation less what its two cuts cost in the potential. Band edges are those of the unstrained bulk crystals in HSE06, plus any spin–orbit shift from r²SCAN in VASP, lined up by the atoms' potentials in each slab's middle, and followed to the interface along any field there.", "check_against_measurements": {"summary": "The barriers were compared with published measurements on 249 pairs, whatever face was measured and with a pair's two barriers related by its measured gap, and were 0.45 eV off for electrons and 0.53 for holes (root mean square), with the largest misses on wide gaps. Their differences between two substrates under one metal beat predicting none, though for electrons only narrowly without the gaps of over 5 eV, but those between two metals on one substrate didn't: they were 0.44 eV off against 0.38, though 70% of those measured at 0.2 eV or more had the right sign. The works were compared with those of 62 pairs, mostly from liquid drops on ceramics or glass and then raised by 28% (the median by which the solid metals' calculated surface energies exceed their liquids' measured surface tensions), and were 0.76 J/m² too high on average, most of all on nitrides, SiC and diamond, and their differences were worse than predicting none (1.04 against 0.54 J/m²). The dipole is unchecked. Where two metals' barriers were calculated to differ by 0.65 eV or more, the measured difference was typically a third of that, so a ranking of metals is the calculation's, and may not hold in real contacts. The 25 electron barriers that were calculated at 0.6 eV or less, with 1.5 eV or more for holes, were 0.5 eV too low on average. About a fifth of the library was added after this comparison: most of its magnets, ordered alloys and semimetals, every crystal of over 24 atoms, and those with Pr, Nd or a noble gas. Eleven electron barriers with those metals, seven of them Cr's, were then 0.77 eV off, or 0.43 without Cr on BN, which was 2.2 eV too low. Three more were stopped unfinished.", "properties": {"electron barrier": {"bar": "missed, with an error in a change of substrate of 0.63 eV, against a bar of 0.40 and 1.31 for predicting no change", "least_change_taken_as_resolved": "0.65 eV"}, "hole barrier": {"bar": "missed, with an error in a change of substrate of 0.80 eV, against a bar of 0.40 and 1.71 for predicting no change", "least_change_taken_as_resolved": "0.8 eV"}}, "failed": {"a barrier's change between two metals on one substrate": "an error of 0.44 eV, against a bar of 0.40 and 0.38 for predicting no change", "work of separation": "an error in a change of 1.04 J/m², against a bar of 0.45 and 0.54 for predicting no change"}}, "known_limit": "Against measurements of liquid metals on crystals with a gap, this method's works of separation did worse than predicting no change. They are those of ideal, clean faces, and can be many times the measured ones, above all on diamond, SiC and nitrides.", "warnings": ["Nothing tests whether the two crystals would react, or whether this interface could be grown. Other faces, endings or oxygen contents can give very different values."], "caution": "Some of these results are doubtful; see the notes after them.", "substrate": {"formula": "ZrSe3", "space_group": "P2_1/m", "lattice_lengths_A": [5.418, 3.761, 9.544], "face": "(001)", "cells_in_the_ending": 1, "outer_planes_before_relaxing": "Se₂, Zr at 1.7 Å, Se at 2.6 Å", "hse06_gap_eV": 0.95, "spin_orbit_coupling_included": true, "bare_ionisation_energy_eV": 5.71, "bare_electron_affinity_eV": 4.76}, "film": {"formula": "IrSi", "space_group": "Pnma", "lattice_lengths_A": [5.529, 3.248, 6.244], "face": "(010)", "cells_in_the_ending": 1, "outer_planes_before_relaxing": "Ir₂Si₂, Ir₂Si₂ at 1.6 Å", "bare_work_function_eV": 4.98}, "fit": "3 cells of IrSi(010) on 5 of ZrSe₃(001), with [100] along [100], in 101.9 Å² and 216 atoms; the film is strained by +0.4% and −2.0% in the plane and +2.1% along its normal", "values": {"electron_barrier_eV": 0.04, "hole_barrier_eV": 0.91, "work_of_separation_J_per_m2": 1.22, "shortest_distance_across_A": 2.36, "interface_dipole_eV": 0.17}, "standard_errors": {"electron_barrier_eV": 0.2, "hole_barrier_eV": 0.2}, "definitions": {"electron_barrier_eV": "The substrate's conduction edge less the Fermi level.", "hole_barrier_eV": "The Fermi level less the substrate's valence edge.", "work_of_separation_J_per_m2": "The energy to part the interface into two relaxed slabs, with the film still strained.", "shortest_distance_across_A": "The shortest distance between an atom of the substrate and one of the film.", "interface_dipole_eV": "How far joining raises the film's levels against the substrate's, from where a common vacuum level puts them.", "standard_errors": "Rough allowances for tied endings, a field in a slab or charge in r²SCAN's bands. They aren't statistical, and leave out the method's own error."}, "search": ["the learned potential PET-MAD, with D3's dispersion, relaxed 32 placings, and has a work of separation of 1.32 J/m² for this one", "ZrSe₃ ends, before relaxing and in one cell of its face, in Se₂, Zr at 1.7 Å, Se at 2.6 Å", "IrSi ends, before relaxing and in one cell of its face, in Ir₂Si₂, Ir₂Si₂ at 1.6 Å"], "other_endings": [], "bonding": "shortest distance across 2.36 Å (Si–Se, the film's atom first); contacts within 1.17 times their covalent radii and 0.7 Å of both atoms' shortest: Si–Se 4.9 per nm² at 2.36–2.67 Å, Ir–Se 6.9 per nm² at 2.48–2.99 Å", "structure": {"cell_A": [[0.0, 5.418, 0.0], [-18.805, 0.0, 0.0], [0.0, 0.0, 53.76]], "symbols": "Se Se Zr Se Se Zr Se Se Se Se Zr Se Se Zr Se Se Se Se Zr Se Se Zr Se Se Se Se Zr Se Se Zr Se Se Se Se Zr Se Se Zr Se Se Se Se Zr Se Se Zr Se Se Se Se Zr Se Se Zr Se Se Se Se Zr Se Se Zr Se Se Se Se Zr Se Se Zr Se Se Se Se Zr Se Se Zr Se Se Se Se Zr Se Se Zr Se Se Se Se Zr Se Se Zr Se Se Se Se Zr Se Se Zr Se Se Se Se Zr Se Se Zr Se Se Se Se Zr Se Se Zr Se Se Ir Ir Si Si Ir Ir Si Si Ir Ir Si Si Ir Ir Si Si Ir Ir Si Si Ir Ir Si Si Ir Ir Si Si Ir Ir Si Si Ir Ir Si Si Ir Ir Si Si Ir Ir Si Si Ir Ir Si Si Ir Ir Si Si Ir Ir Si Si Ir Ir Si Si Ir Ir Si Si Ir Ir Si Si Ir Ir Si Si Ir Ir Si Si Ir Ir Si Si Ir Ir Si Si Ir Ir Si Si Ir Ir Si Si Ir Ir Si Si", "substrate_atoms": 120, "positions_from_the_learned_potential_A": [[-14.1, 5.23, 7.45], [-14.11, 2.16, 7.48], [-12.23, 0.98, 9.1], [-12.22, 3.69, 10.09], [-14.11, 0.98, 11.08], [-14.1, 3.69, 12.07], [-12.22, 2.49, 13.67], [-12.22, 4.84, 13.73], [-14.1, 1.06, 16.91], [-14.1, 3.41, 16.97], [-12.22, 2.21, 18.57], [-12.22, 4.92, 19.54], [-14.1, 2.21, 20.56], [-14.1, 4.92, 21.53], [-12.22, 3.72, 23.14], [-12.22, 0.66, 23.19], [-14.1, 2.29, 26.37], [-14.1, 4.64, 26.43], [-12.22, 3.45, 28.03], [-12.21, 0.73, 29.11], [-14.11, 3.42, 30.02], [-14.15, 0.67, 31.08], [-12.07, 4.75, 32.5], [-12.36, 2.03, 32.68], [-10.34, 5.23, 7.45], [-10.35, 2.16, 7.48], [-8.47, 0.98, 9.1], [-8.46, 3.69, 10.09], [-10.34, 0.98, 11.08], [-10.34, 3.69, 12.07], [-8.46, 2.49, 13.67], [-8.46, 4.84, 13.73], [-10.34, 1.06, 16.91], [-10.34, 3.41, 16.97], [-8.46, 2.21, 18.57], [-8.46, 4.92, 19.54], [-10.34, 2.21, 20.56], [-10.34, 4.92, 21.53], [-8.46, 3.72, 23.14], [-8.46, 0.66, 23.19], [-10.34, 2.29, 26.37], [-10.34, 4.64, 26.43], [-8.46, 3.45, 28.03], [-8.45, 0.75, 29.09], [-10.32, 3.47, 30.05], [-10.3, 0.85, 31.07], [-8.4, 4.95, 32.58], [-8.3, 2.3, 32.61], [-6.58, 5.23, 7.45], [-6.59, 2.16, 7.48], [-4.7, 0.98, 9.1], [-4.7, 3.69, 10.09], [-6.58, 0.98, 11.08], [-6.58, 3.69, 12.07], [-4.7, 2.49, 13.67], [-4.7, 4.84, 13.73], [-6.58, 1.06, 16.91], [-6.58, 3.41, 16.97], [-4.7, 2.21, 18.57], [-4.7, 4.92, 19.54], [-6.58, 2.21, 20.56], [-6.58, 4.92, 21.53], [-4.7, 3.72, 23.14], [-4.7, 0.66, 23.19], [-6.58, 2.29, 26.37], [-6.58, 4.64, 26.43], [-4.7, 3.45, 28.03], [-4.72, 0.72, 29.01], [-6.56, 3.43, 30.01], [-6.52, 0.72, 31.03], [-4.75, 4.6, 32.6], [-4.56, 1.89, 32.68], [-2.82, 5.23, 7.45], [-2.83, 2.16, 7.48], [-0.94, 0.98, 9.1], [-0.94, 3.69, 10.09], [-2.82, 0.98, 11.08], [-2.82, 3.69, 12.07], [-0.94, 2.49, 13.67], [-0.94, 4.84, 13.73], [-2.82, 1.06, 16.91], [-2.82, 3.41, 16.97], [-0.94, 2.21, 18.57], [-0.94, 4.92, 19.54], [-2.82, 2.21, 20.56], [-2.82, 4.92, 21.53], [-0.94, 3.72, 23.14], [-0.94, 0.66, 23.19], [-2.82, 2.29, 26.37], [-2.82, 4.64, 26.43], [-0.94, 3.45, 28.03], [-0.93, 0.76, 29.02], [-2.84, 3.45, 29.99], [-2.83, 0.74, 30.93], [-1.06, 4.91, 32.52], [-0.96, 2.2, 32.48], [-17.86, 5.23, 7.45], [-17.87, 2.16, 7.48], [-15.99, 0.98, 9.1], [-15.98, 3.69, 10.09], [-17.87, 0.98, 11.08], [-17.86, 3.69, 12.07], [-15.98, 2.49, 13.67], [-15.98, 4.84, 13.73], [-17.86, 1.06, 16.91], [-17.86, 3.41, 16.97], [-15.98, 2.21, 18.57], [-15.98, 4.92, 19.54], [-17.86, 2.21, 20.56], [-17.86, 4.92, 21.53], [-15.98, 3.72, 23.14], [-15.98, 0.66, 23.19], [-17.86, 2.29, 26.37], [-17.86, 4.64, 26.43], [-15.98, 3.45, 28.03], [-15.98, 0.73, 29.07], [-17.87, 3.46, 30.01], [-17.89, 0.74, 31.02], [-15.99, 4.75, 32.68], [-16.12, 2.11, 32.5], [-16.77, 5.37, 46.3], [-17.32, 2.66, 46.3], [-12.62, 0.87, 46.3], [-15.2, 3.58, 46.31], [-14.17, 5.3, 44.86], [-13.65, 2.59, 44.86], [-18.14, 4.27, 44.75], [-15.94, 1.56, 44.76], [-16.78, 5.23, 43.0], [-17.31, 2.52, 43.0], [-12.8, 0.83, 43.07], [-15.02, 3.54, 43.07], [-14.17, 5.26, 41.38], [-13.65, 2.56, 41.38], [-18.18, 4.26, 41.38], [-15.89, 1.55, 41.38], [-16.78, 5.23, 39.71], [-17.32, 2.52, 39.7], [-12.75, 0.83, 39.74], [-15.05, 3.5, 39.71], [-14.2, 5.23, 38.16], [-13.63, 2.51, 37.99], [-18.17, 4.25, 38.07], [-15.88, 1.54, 38.08], [-16.75, 5.25, 36.38], [-17.24, 2.52, 36.34], [-12.86, 0.71, 36.41], [-15.01, 3.59, 36.36], [-14.33, 5.13, 34.68], [-13.49, 2.4, 34.91], [-18.32, 4.18, 35.05], [-15.73, 1.62, 34.8], [-10.5, 5.37, 46.3], [-11.05, 2.66, 46.3], [-6.35, 0.87, 46.3], [-8.93, 3.58, 46.31], [-7.9, 5.3, 44.86], [-7.38, 2.59, 44.86], [-11.87, 4.27, 44.75], [-9.67, 1.56, 44.76], [-10.51, 5.23, 43.0], [-11.04, 2.52, 43.0], [-6.53, 0.83, 43.07], [-8.76, 3.54, 43.07], [-7.91, 5.26, 41.38], [-7.38, 2.56, 41.38], [-11.91, 4.26, 41.38], [-9.62, 1.55, 41.38], [-10.49, 5.23, 39.7], [-11.05, 2.53, 39.71], [-6.51, 0.83, 39.7], [-8.78, 3.52, 39.7], [-7.96, 5.24, 37.98], [-7.36, 2.53, 38.01], [-11.94, 4.24, 38.09], [-9.66, 1.54, 38.07], [-10.61, 5.22, 36.34], [-11.04, 2.52, 36.35], [-6.43, 0.84, 36.43], [-8.88, 3.52, 36.45], [-7.95, 5.15, 35.02], [-7.37, 2.46, 34.95], [-12.1, 4.29, 34.85], [-9.51, 1.49, 35.0], [-4.23, 5.37, 46.3], [-4.78, 2.66, 46.3], [-0.08, 0.87, 46.3], [-2.66, 3.58, 46.31], [-1.63, 5.3, 44.86], [-1.12, 2.59, 44.86], [-5.61, 4.27, 44.75], [-3.41, 1.56, 44.76], [-4.24, 5.23, 43.0], [-4.77, 2.52, 43.0], [-0.26, 0.83, 43.07], [-2.49, 3.54, 43.07], [-1.64, 5.26, 41.38], [-1.11, 2.56, 41.38], [-5.64, 4.26, 41.38], [-3.36, 1.55, 41.38], [-4.24, 5.24, 39.69], [-4.77, 2.53, 39.69], [-0.24, 0.81, 39.7], [-2.5, 3.53, 39.69], [-1.66, 5.24, 37.98], [-1.07, 2.53, 37.96], [-5.67, 4.26, 38.08], [-3.35, 1.55, 38.07], [-4.24, 5.29, 36.38], [-4.79, 2.59, 36.38], [-0.15, 0.84, 36.43], [-2.6, 3.54, 36.41], [-1.64, 5.15, 34.94], [-1.12, 2.41, 34.95], [-5.72, 4.29, 34.83], [-3.34, 1.53, 34.85]], "relaxed_positions_A": [[-14.1, 5.23, 7.45], [-14.11, 2.16, 7.48], [-12.23, 0.98, 9.1], [-12.22, 3.69, 10.09], [-14.11, 0.98, 11.08], [-14.1, 3.69, 12.07], [-12.22, 2.49, 13.67], [-12.22, 4.84, 13.73], [-14.1, 1.06, 16.91], [-14.1, 3.41, 16.97], [-12.22, 2.21, 18.57], [-12.22, 4.92, 19.54], [-14.1, 2.21, 20.56], [-14.1, 4.92, 21.53], [-12.22, 3.72, 23.14], [-12.22, 0.66, 23.19], [-14.1, 2.29, 26.37], [-14.1, 4.64, 26.43], [-12.22, 3.45, 28.03], [-12.23, 0.73, 29.08], [-14.12, 3.41, 30.0], [-14.17, 0.63, 31.05], [-12.14, 4.72, 32.49], [-12.44, 2.04, 32.62], [-10.34, 5.23, 7.45], [-10.35, 2.16, 7.48], [-8.47, 0.98, 9.1], [-8.46, 3.69, 10.09], [-10.34, 0.98, 11.08], [-10.34, 3.69, 12.07], [-8.46, 2.49, 13.67], [-8.46, 4.84, 13.73], [-10.34, 1.06, 16.91], [-10.34, 3.41, 16.97], [-8.46, 2.21, 18.57], [-8.46, 4.92, 19.54], [-10.34, 2.21, 20.56], [-10.34, 4.92, 21.53], [-8.46, 3.72, 23.14], [-8.46, 0.66, 23.19], [-10.34, 2.29, 26.37], [-10.34, 4.64, 26.43], [-8.46, 3.45, 28.03], [-8.47, 0.75, 29.1], [-10.34, 3.48, 30.04], [-10.36, 0.86, 31.09], [-8.48, 4.94, 32.58], [-8.41, 2.32, 32.61], [-6.58, 5.23, 7.45], [-6.59, 2.16, 7.48], [-4.7, 0.98, 9.1], [-4.7, 3.69, 10.09], [-6.58, 0.98, 11.08], [-6.58, 3.69, 12.07], [-4.7, 2.49, 13.67], [-4.7, 4.84, 13.73], [-6.58, 1.06, 16.91], [-6.58, 3.41, 16.97], [-4.7, 2.21, 18.57], [-4.7, 4.92, 19.54], [-6.58, 2.21, 20.56], [-6.58, 4.92, 21.53], [-4.7, 3.72, 23.14], [-4.7, 0.66, 23.19], [-6.58, 2.29, 26.37], [-6.58, 4.64, 26.43], [-4.7, 3.45, 28.03], [-4.76, 0.72, 29.03], [-6.58, 3.43, 30.03], [-6.56, 0.73, 31.1], [-4.71, 4.62, 32.57], [-4.57, 1.92, 32.66], [-2.82, 5.23, 7.45], [-2.83, 2.16, 7.48], [-0.94, 0.98, 9.1], [-0.94, 3.69, 10.09], [-2.82, 0.98, 11.08], [-2.82, 3.69, 12.07], [-0.94, 2.49, 13.67], [-0.94, 4.84, 13.73], [-2.82, 1.06, 16.91], [-2.82, 3.41, 16.97], [-0.94, 2.21, 18.57], [-0.94, 4.92, 19.54], [-2.82, 2.21, 20.56], [-2.82, 4.92, 21.53], [-0.94, 3.72, 23.14], [-0.94, 0.66, 23.19], [-2.82, 2.29, 26.37], [-2.82, 4.64, 26.43], [-0.94, 3.45, 28.03], [-0.95, 0.76, 29.0], [-2.84, 3.45, 29.97], [-2.84, 0.74, 30.95], [-1.07, 4.88, 32.47], [-0.98, 2.2, 32.44], [-17.86, 5.23, 7.45], [-17.87, 2.16, 7.48], [-15.99, 0.98, 9.1], [-15.98, 3.69, 10.09], [-17.87, 0.98, 11.08], [-17.86, 3.69, 12.07], [-15.98, 2.49, 13.67], [-15.98, 4.84, 13.73], [-17.86, 1.06, 16.91], [-17.86, 3.41, 16.97], [-15.98, 2.21, 18.57], [-15.98, 4.92, 19.54], [-17.86, 2.21, 20.56], [-17.86, 4.92, 21.53], [-15.98, 3.72, 23.14], [-15.98, 0.66, 23.19], [-17.86, 2.29, 26.37], [-17.86, 4.64, 26.43], [-15.98, 3.45, 28.03], [-16.01, 0.72, 29.04], [-17.88, 3.45, 29.99], [-17.92, 0.71, 31.03], [-16.03, 4.72, 32.66], [-16.11, 2.08, 32.42], [-16.72, 5.37, 46.21], [-17.26, 2.66, 46.21], [-12.57, 0.87, 46.21], [-15.14, 3.58, 46.22], [-14.11, 5.3, 44.77], [-13.6, 2.59, 44.77], [-18.09, 4.27, 44.66], [-15.89, 1.57, 44.67], [-16.73, 5.23, 42.91], [-17.26, 2.52, 42.91], [-12.74, 0.83, 42.98], [-14.97, 3.54, 42.98], [-14.12, 5.26, 41.29], [-13.6, 2.56, 41.29], [-18.13, 4.26, 41.29], [-15.84, 1.55, 41.29], [-16.72, 5.25, 39.66], [-17.29, 2.54, 39.6], [-12.68, 0.81, 39.67], [-15.04, 3.49, 39.64], [-14.18, 5.2, 38.13], [-13.56, 2.48, 37.94], [-18.1, 4.28, 37.99], [-15.82, 1.54, 38.01], [-16.66, 5.29, 36.25], [-17.19, 2.57, 36.28], [-12.81, 0.68, 36.37], [-14.95, 3.62, 36.3], [-14.27, 5.15, 34.55], [-13.46, 2.4, 34.92], [-18.23, 4.18, 34.92], [-15.69, 1.65, 34.7], [-10.45, 5.37, 46.21], [-10.99, 2.66, 46.21], [-6.3, 0.87, 46.21], [-8.88, 3.58, 46.22], [-7.84, 5.3, 44.77], [-7.33, 2.59, 44.77], [-11.82, 4.27, 44.66], [-9.62, 1.57, 44.67], [-10.46, 5.23, 42.91], [-10.99, 2.52, 42.91], [-6.47, 0.83, 42.98], [-8.7, 3.54, 42.98], [-7.85, 5.26, 41.29], [-7.33, 2.56, 41.29], [-11.86, 4.26, 41.29], [-9.57, 1.55, 41.29], [-10.43, 5.24, 39.61], [-11.02, 2.53, 39.65], [-6.44, 0.83, 39.64], [-8.75, 3.5, 39.64], [-7.91, 5.21, 37.94], [-7.32, 2.52, 37.97], [-11.9, 4.23, 38.03], [-9.6, 1.54, 38.02], [-10.54, 5.2, 36.29], [-10.98, 2.48, 36.29], [-6.37, 0.84, 36.41], [-8.82, 3.49, 36.39], [-7.89, 5.15, 35.0], [-7.28, 2.45, 34.89], [-12.04, 4.24, 34.85], [-9.48, 1.46, 34.9], [-4.18, 5.37, 46.21], [-4.73, 2.66, 46.21], [-0.03, 0.87, 46.21], [-2.61, 3.58, 46.22], [-1.58, 5.3, 44.77], [-1.06, 2.59, 44.77], [-5.55, 4.27, 44.66], [-3.35, 1.57, 44.67], [-4.19, 5.23, 42.91], [-4.72, 2.52, 42.91], [-0.21, 0.83, 42.98], [-2.43, 3.54, 42.98], [-1.58, 5.26, 41.29], [-1.06, 2.56, 41.29], [-5.59, 4.26, 41.29], [-3.3, 1.55, 41.29], [-4.15, 5.26, 39.58], [-4.73, 2.55, 39.6], [-0.17, 0.79, 39.62], [-2.44, 3.53, 39.62], [-1.58, 5.24, 37.9], [-0.99, 2.53, 37.89], [-5.67, 4.27, 38.05], [-3.24, 1.57, 38.03], [-4.17, 5.34, 36.39], [-4.77, 2.64, 36.4], [-0.07, 0.83, 36.36], [-2.56, 3.54, 36.38], [-1.59, 5.14, 34.91], [-1.09, 2.42, 34.91], [-5.66, 4.32, 34.8], [-3.32, 1.55, 34.82]], "largest_force_eV_per_A": 0.062}, "notes_on_the_results": {"warnings": ["The Fermi level has reached r²SCAN's own conduction band, whose carriers hold it back, so the barriers are less sure. The edges are read just behind the relaxed atoms."]}, "run_times": ["structure search with the learned potential PET-MAD and D3 (216 atoms): 311 s on 16 vCPUs (AMD EPYC).", "r²SCAN+rVV10 potentials and edges of a bulk crystal in our DFT code (8 atoms): 10 s on 16 vCPUs (AMD EPYC).", "HSE06 band edges of a bulk crystal in our DFT code (8 atoms): 9 s on 16 vCPUs (AMD EPYC).", "r²SCAN+rVV10 relaxation of a slab in our DFT code, 3 runs (96 to 216 atoms): 178 to 2,378 s each on 16 vCPUs (AMD EPYC).", "r²SCAN+rVV10 single point of a slab in our DFT code (216 atoms): 341 s on 60 vCPUs (AMD EPYC).", "r²SCAN+rVV10 single point of a slab in our DFT code, 2 runs (96 to 120 atoms): 72 to 163 s each on 16 vCPUs (AMD EPYC)."]}